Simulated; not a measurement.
{"reaction": "MoBr4 + AlCl3 → MoBr3Cl + AlBrCl2", "what": "Exchange of ligands in the gas: Br on Mo changes places with Cl on the Al of AlCl3.", "about": "One reaction of two uncharged molecules in the gas. The first is a precursor for atomic layer or chemical vapour deposition, a fragment of one or the product of its earlier exchanges, and the other a co-reactant, etchant, by-product or radical that it may meet. Such reactions run where doses overlap, and are only analogues of those on a surface. The reaction was listed by rule, so the same pair may react faster in another way, and its molecules may never have been made. Each is taken as a monomer, though some, such as BH3 and many of Al's, dimerise. Formulas show which atoms are joined, and no multiple bonds.", "method": {"program": "PySCF 2.15.1, in Gaussian basis sets with density fitting. Elements beyond Kr have scalar-relativistic core potentials, and lighter ones no relativity.", "search": "The learned potential OrbMol-v2 searched each molecule's shapes, conformers and spins. It sought the path from random guesses with the bonds half made, and by drawing the free molecules together, and followed each saddle down on both sides. Isomers of one complex are taken to interconvert freely.", "structures": "The lowest few forms of each molecule and the lowest path's saddles were relaxed in ωB97X-D3(BJ), in def2-TZVP with def2-SVP on C and H. So were that path's intermediates, and the reactants' complex and the deepest one where the potential binds them by over 34 kJ/mol, in one whole spin. That functional also gave the harmonic vibrations (by finite differences), the dipoles, the Mayer bond orders and the Hirshfeld charges, whose free atoms are spherical, spin-restricted Hartree–Fock ones.", "energies": "Single points on those structures in def2-TZVPD, with no counterpoise correction. ωB97M-V is the main method, and each molecule has the spin that is lowest in it. Open shells are unrestricted, and so is a singlet saddle, pair's complex or molecule with a partly filled d shell, where ωB97X-D3(BJ) finds that lower. Those states were tested for stability only in that functional, from which the others start. The d⁰ molecules of Cr, Ru and Os were tested too, unless a doubt says otherwise, but are taken as open shells only where all four functionals prefer that by 8 kJ/mol or more, since exact exchange favours it. Other singlet molecules are restricted and untested. r²SCAN has no exact exchange, and usually puts barriers too low. Spin–orbit coupling is left out, but for the levels of free O, OH and halogen atoms, which are from separate first-order PBE0 runs in our DFT code.", "CCSD(T)": "On restricted Hartree–Fock orbitals with a frozen core, in def2-TZVPP, plus MP2's change on going to def2-QZVPP. It isn't extrapolated to a complete basis. Transition metals' outer s and p shells, and the d shells of Ga to Br and In to I, are correlated in these valence bases with no counterpoise correction, which overbinds their saddles and complexes (by up to 26 kJ/mol, or 39%, in a few tests in MP2).", "thermal_terms": "Ideal gases at 1 bar, of rigid rotors with unscaled harmonic vibrations, each in one conformer. The entropy of modes under about 100 cm⁻¹ is damped by Grimme's formula. All the methods share these terms.", "rates": "Transition-state theory from the free reactants over each saddle, with Eckart's tunnelling. That is in series with their meeting, as hard spheres 5 Å across, and with the products' parting, by detailed balance with such a meeting (or for a single product, with its falling apart at kT/h). They're forward rates, in the limit of high pressure, with any complex in a steady state. An error of 10 kJ/mol changes one eightfold at 300 °C. The shared entropies' error can be tenfold too, and isn't in the spread."}, "known_errors": ["Against measurements on small molecules, ωB97M-V missed three of our five marks. Its reaction enthalpies are off by 7 kJ/mol on average (8%) in 27 cases with no transition metal, which passed, and by 20 (24%) in 14 with one, which missed. Its 16 rates of abstraction are off threefold on average, which passed. Its 12 other rates are off twentyfold, and their changes between like cases by 106%, which missed. The worst are its only two of transition metals: Ti(NMe2)4 with NH3 is ten million times too slow, for no known reason, and Fe(CO)4 with H2, which changes spin, 20,000 times too fast. Its 20 activation energies are off by 7 kJ/mol (42%), which missed. In that order CCSD(T), which lacks that Ti case, is off by 6%, 16%, elevenfold, eightfold and 21%. Four more cases have no calculated rate. Nearly all the rates are of silanes and germanes, and none is of Mo, W, Ru, Rh or Ir, nor of an exchange between centres, a silylation, an addition to an oxo or a transfer of O.", "In 47 random cases with a rate, most of them small, a separate search from other random starts gave one over ten times higher in 1 (2%), by 300,000 times, and over ten times lower in 2.", "DFT refines only the potential's lowest saddle for a stage, unless that fails. "], "molecules": {"MoBr4": {"spin": "triplet", "other_spins_over_it_kJ_mol": {"singlet, as one determinant that mixes spins (⟨S²⟩ is 1.00 in ωB97M-V), so the pure spin's gap can be twice this": {"ωB97M-V": 33.7, "PW6B95-D3(BJ)": 31.6, "PBE0-D3(BJ)": 34.6, "r²SCAN-D4": 41.5}}, "reacting_bonds": ["Mo–Br 2.36 Å, order 1.17"], "charges_e": ["Mo +0.49"], "dipole_D": 0.0, "symmetry_number": 12}, "AlCl3": {"spin": "singlet", "reacting_bonds": ["Al–Cl 2.07 Å, order 1.27"], "charges_e": ["Al +0.54"], "dipole_D": 0.0, "symmetry_number": 6}, "MoBr3Cl": {"spin": "triplet", "other_spins_over_it_kJ_mol": {"singlet, as one determinant that mixes spins (⟨S²⟩ is 1.00 in ωB97M-V), so the pure spin's gap can be twice this": {"ωB97M-V": 33.8, "PW6B95-D3(BJ)": 31.8, "PBE0-D3(BJ)": 34.7, "r²SCAN-D4": 41.7}}, "reacting_bonds": ["Mo–Cl 2.22 Å, order 1.13"], "charges_e": ["Mo +0.52"], "dipole_D": 0.12, "symmetry_number": 3}, "AlBrCl2": {"spin": "singlet", "reacting_bonds": ["Al–Br 2.22 Å, order 1.27"], "charges_e": ["Al +0.51"], "dipole_D": 0.16, "symmetry_number": 2}}, "reaction_enthalpy_at_298_K_kJ_mol": {"ωB97M-V": 7.6, "PW6B95-D3(BJ)": 9.5, "PBE0-D3(BJ)": 8.2, "r²SCAN-D4": 8.5, "CCSD(T)": 11.4, "range": "3.8 kJ/mol, 42% of their mean size", "signs": "agree"}, "of_which_zero_point_kJ_mol": 0.0, "reaction_entropy_at_298_K_J_mol_K": 23.9, "ωB97M-V_reaction_free_energy_at_1_bar_kJ_mol": {"100 °C": -1.4, "200 °C": -3.9, "300 °C": -6.5, "400 °C": -9.0}, "paths": [{"whole_spin": "triplet", "tries": 64, "path": "The lowest found. A lower one may exist.", "stages": [{"no_barrier": "On the potential the free reactants can fall together into an intermediate with both the old and the new bonds with no barrier. ωB97X-D3(BJ) single points at 17 places on that approach, from -15 to -115 kJ/mol over those molecules in their lowest spins, show none over 4 kJ/mol, though one between two of them wouldn't show, and that functional and basis tend to bind more than ωB97M-V does."}, {"no_barrier": "On the potential the free products can fall together into an intermediate with both the old and the new bonds with no barrier. ωB97X-D3(BJ) single points at 19 places on that approach, from -16 to -122 kJ/mol over those molecules in their lowest spins, show none over 4 kJ/mol, though one between two of them wouldn't show, and that functional and basis tend to bind more than ωB97M-V does."}], "lowest_complexes_found": [{"what": "an intermediate with both the old and the new bonds", "enthalpy_over_the_free_reactants_at_298_K_kJ_mol": {"ωB97M-V": -75.1, "PW6B95-D3(BJ)": -79.1, "PBE0-D3(BJ)": -79.2, "r²SCAN-D4": -67.8, "range": "11.4 kJ/mol, 15% of their mean size", "signs": "agree"}, "entropy_at_298_K_J_mol_K": -156.9, "parting": ["Mo–Br 2.49 Å, order 0.79", "Al–Cl 2.18 Å, order 0.82"], "forming": ["Mo–Cl 2.58 Å, order 0.50", "Al–Br 2.43 Å, order 0.60"], "charge_on_the_first_reactants_atoms_e": 0.15, "spin_on_them": 1.94}]}], "rates": {"no_saddle": "The methods enter only by the reaction's free energy, so their agreement says nothing of the rate's error.", "°C": [100, 200, 300, 400], "log10_rate_constant_cm3_per_molecule_and_s": {"ωB97M-V": [-9.9, -9.8, -9.7, -9.6], "PW6B95-D3(BJ)": [-10.0, -9.8, -9.7, -9.6], "PBE0-D3(BJ)": [-9.9, -9.8, -9.7, -9.6], "r²SCAN-D4": [-9.9, -9.8, -9.7, -9.6], "CCSD(T)": [-10.2, -9.9, -9.8, -9.7], "range": [0.3, 0.1, 0.1, 0.1]}, "ωB97M-V_log10_chance_per_collision": [-0.2, -0.1, -0.1, -0.1], "ωB97M-V_limited_at_300_°C_by": "the reactants' meeting, so this is only a ceiling, and the need to line up can make the real rate far lower"}, "run_times": ["search over shapes, conformers and spins, with the learned potential OrbMol-v2, 4 runs (4 to 5 atoms): 13 to 17 s each on 4 vCPUs (AMD EPYC).", "ωB97X-D3(BJ) relaxations and vibrations, and single points in four functionals, in PySCF, 2 runs (5 atoms): 2,196 to 6,673 s each on 16 vCPUs (AMD EPYC, Intel Xeon).", "ωB97X-D3(BJ) relaxations and vibrations, and single points in four functionals, in PySCF (4 atoms): 68 s on 4 vCPUs (AMD EPYC).", "ωB97X-D3(BJ) relaxations and vibrations, and single points in four functionals, in PySCF (4 atoms): 91 s on 8 vCPUs (AMD EPYC).", "search for a reaction's path, with the learned potential OrbMol-v2 (9 atoms): 186 s on 16 vCPUs (AMD EPYC).", "ωB97X-D3(BJ) single points along a path, in PySCF, 2 runs (9 atoms): 2,630 to 3,298 s each on 16 vCPUs (AMD EPYC).", "ωB97X-D3(BJ) relaxation of a complex, its vibrations, and single points in four functionals, in PySCF (9 atoms): 5,430 s on 16 vCPUs (Intel Xeon).", "CCSD(T) in a triple-zeta basis, and MP2 in that and a quadruple-zeta one, in PySCF (5 atoms): 3,244 s on 32 vCPUs (Intel Xeon).", "CCSD(T) in a triple-zeta basis, and MP2 in that and a quadruple-zeta one, in PySCF (4 atoms): 81 s on 4 vCPUs (AMD EPYC).", "CCSD(T) in a triple-zeta basis, and MP2 in that and a quadruple-zeta one, in PySCF (5 atoms): 6,082 s on 16 vCPUs (Intel Xeon).", "CCSD(T) in a triple-zeta basis, and MP2 in that and a quadruple-zeta one, in PySCF (4 atoms): 89 s on 8 vCPUs (AMD EPYC)."]}